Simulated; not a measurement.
{"formula": "Cs2EuBr2Cl2", "space_group": "I4/mmm", "property": "Bader charges", "method": {"name": "r²SCAN+rVV10, with Bader's analysis of the density", "program": "our DFT code", "known_error": "In our tests on over 100 crystals, our DFT code's and VASP's mean charges of an element differed by 0.01 e in the median, and by about 0.3 e at most, in perchlorates, where our DFT code's match a calculation with all the electrons."}, "notes": ["A Bader charge is not an oxidation state: in a salt it's usually smaller, and in an alloy it also counts how the atoms share the space.", "Our own script averages the atoms' charges, and gives any maximum of the density on a bond between two like atoms of a non-metal or metalloid to those atoms.", "The remaining notes are on the crystal's structure and ground state.", "r²SCAN can make the volume of a compound of divalent Eu 5% too small.", "r²SCAN puts europium's filled 4f states too high, so the real gap may be much wider than r²SCAN's.", "r²SCAN+rVV10 can choose the wrong magnetic order, or give one to a crystal that really has none."], "caution": "The crystal's structure or ground state is in some doubt; see the notes after the results.", "structure": {"cell": {"a": 5.543, "c": 18.004}, "sites": [["Cs", "4e", 0, 0, 0.3622], ["Eu", "2a", 0, 0, 0], ["Br", "4e", 0, 0, 0.1656], ["Cl", "4c", 0, 0.5, 0]], "relaxed_in": "r²SCAN+rVV10", "starting_structure": "a guess, made by putting other elements into another crystal's structure, and relaxing or resizing it with learned potentials"}, "values": {"mean_charges_e": {"Cs": 0.87, "Eu": 1.54, "Br": -0.82, "Cl": -0.82}, "mean_basin_volumes_Å3": {"Cs": 40.9, "Eu": 19.5, "Br": 48.0, "Cl": 33.5}}, "ground_state": {"method": "r²SCAN+rVV10", "program": "our DFT code", "energy_above_hull_meV_per_atom": 22, "magnetic_order": "ferromagnetic", "kind_of_order_is_decided_in_this_method": false}, "notes_on_the_results": {"notes": ["The basins leave out 4% of the cell, where the density is under 0.001 electrons per bohr³.", "The remaining notes are on the crystal's structure and ground state.", "The magnetic order is undecided, since the lowest states are too close to rank with confidence."]}, "run_times": {"this_property": ["Our DFT code, r²SCAN+rVV10 single point with Bader charges (7 atoms, 288 k-points, spin-polarised): 29 s on 16 vCPUs (Intel Xeon)."]}}